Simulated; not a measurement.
{"formula": "Sr2Pd3Bi4", "space_group": "I4/mmm", "property": "Bader charges", "method": {"name": "r²SCAN+rVV10, with Bader's analysis of the density", "program": "our DFT code", "known_error": "In our tests on over 100 crystals, our DFT code's and VASP's mean charges of an element differed by 0.01 e in the median, and by about 0.3 e at most, in perchlorates, where our DFT code's match a calculation with all the electrons."}, "notes": ["Sites are numbered by element in the order of the structure's list, and are given only where an element's atoms differ by 0.05 e or more.", "A Bader charge is not an oxidation state: in a salt it's usually smaller, and in an alloy it also counts how the atoms share the space.", "Our own script averages the atoms' charges, and gives any maximum of the density on a bond between two like atoms of a non-metal or metalloid to those atoms.", "Electrons between the atoms, as in an electride, count as an atom's unless the density has a maximum there.", "The values leave out spin–orbit coupling."], "structure": {"cell": {"a": 4.723, "c": 42.584}, "sites": [["Sr", "4e", 0, 0, 0.0548], ["Sr", "4e", 0, 0, 0.1874], ["Pd", "4c", 0, 0.5, 0], ["Pd", "4d", 0, 0.5, 0.25], ["Pd", "4e", 0, 0, 0.3458], ["Bi", "4e", 0, 0, 0.2824], ["Bi", "4e", 0, 0, 0.4626], ["Bi", "8g", 0, 0.5, 0.1199]], "relaxed_in": "r²SCAN+rVV10", "starting_structure": "a guess, made by putting other elements into another crystal's structure, and relaxing or resizing it with learned potentials"}, "values": {"mean_charges_e": {"Sr": 1.41, "Pd": -0.64, "Bi": -0.23}, "charges_of_unlike_sites_e": {"Pd1": -0.6, "Pd2": -0.58, "Pd3": -0.73, "Bi1": -0.08, "Bi2": -0.32, "Bi3": -0.25}, "mean_basin_volumes_Å3": {"Sr": 19.9, "Pd": 23.2, "Bi": 32.0}}, "ground_state": {"method": "r²SCAN+rVV10", "program": "our DFT code", "energy_above_hull_meV_per_atom": 0, "magnetic_order": "none"}, "run_times": {"this_property": ["Our DFT code, r²SCAN+rVV10 single point with Bader charges (18 atoms, 256 k-points): 25 s on 16 vCPUs (AMD EPYC)."]}}